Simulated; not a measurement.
{"series": "The (0001) films of Os (hcp), with O on the upper face", "what_changes": "the thickness", "about": "These values are gathered from the members' own records, and the series may have further members that aren't given here. A pair of members is compared in the methods that have both. The methods disagree on it if two put it in opposite orders, each by more than any stated margin, and it's otherwise too close to tell if one is within that margin. Signs are counted likewise. A percentage is null where the mean size is within the margin. Agreement between methods doesn't show that they're right.", "quantities": [{"quantity": "the ballistic conductance per area along [11-20], in 1/(fΩ m²)", "methods_and_checks": ["Plane-wave DFT in VASP, for perfect, free-standing cuts through the crystal, relaxed in r²SCAN, and scaled to each other method's lattice. The cover has one atom in every 2 repeats of the bare film, or 7.7 per nm². It's perfectly ordered, so it changes the bands but scatters nothing. Its atoms lie 2.7 Å apart, in rows that are 4.7 Å apart and run at 60° to [11-20] and 30° to [1-100]. PBEsol+SOC has spin–orbit coupling. Sizes are nominal. The ballistic conductance counts the open channels at 300 K, and isn't a resistivity. It hasn't been checked against measurements."], "members": [{"member": "0.65 nm, of Os6O", "r²SCAN": 0.901, "PBEsol": 0.955, "RPBE": 0.916, "PBEsol+SOC": 0.889}, {"member": "1.08 nm, of Os10O", "r²SCAN": 1.04, "PBEsol": 1.06, "RPBE": 1.04, "PBEsol+SOC": 1.01}], "agreement": {"margin": 0.04, "all methods": {"on_each_member's_sign": {"agree": 2, "disagree": 0}, "on_each_pair's_order": {"agree": 1, "disagree": 0}}, "PBEsol against r²SCAN": {"on_each_member's_sign": {"agree": 2, "disagree": 0}, "on_each_pair's_order": {"agree": 1, "disagree": 0}, "mean_difference": 0.037, "mean_absolute_difference_as_percent_of_the_mean_size": 3.8, "mean_absolute_difference_in_changes_between_members_as_percent_of_their_mean_size": 24.5}, "RPBE against r²SCAN": {"on_each_member's_sign": {"agree": 2, "disagree": 0}, "on_each_pair's_order": {"agree": 1, "disagree": 0}, "mean_difference": 0.0075, "mean_absolute_difference_as_percent_of_the_mean_size": 0.8, "mean_absolute_difference_in_changes_between_members_as_percent_of_their_mean_size": 10.8}, "PBEsol+SOC against r²SCAN": {"on_each_member's_sign": {"agree": 2, "disagree": 0}, "on_each_pair's_order": {"agree": 1, "disagree": 0}, "mean_difference": -0.021, "mean_absolute_difference_as_percent_of_the_mean_size": 2.2, "mean_absolute_difference_in_changes_between_members_as_percent_of_their_mean_size": 12.9}}}, {"quantity": "the ballistic conductance per area along [1-100], in 1/(fΩ m²)", "methods_and_checks": ["Plane-wave DFT in VASP, for perfect, free-standing cuts through the crystal, relaxed in r²SCAN, and scaled to each other method's lattice. The cover has one atom in every 2 repeats of the bare film, or 7.7 per nm². It's perfectly ordered, so it changes the bands but scatters nothing. Its atoms lie 2.7 Å apart, in rows that are 4.7 Å apart and run at 60° to [11-20] and 30° to [1-100]. PBEsol+SOC has spin–orbit coupling. Sizes are nominal. The ballistic conductance counts the open channels at 300 K, and isn't a resistivity. It hasn't been checked against measurements."], "members": [{"member": "0.65 nm, of Os6O", "r²SCAN": 1.06, "PBEsol": 1.11, "RPBE": 1.07, "PBEsol+SOC": 1.06}, {"member": "1.08 nm, of Os10O", "r²SCAN": 1.18, "PBEsol": 1.2, "RPBE": 1.18, "PBEsol+SOC": 1.17}], "agreement": {"margin": 0.03, "all methods": {"on_each_member's_sign": {"agree": 2, "disagree": 0}, "on_each_pair's_order": {"agree": 1, "disagree": 0}}, "PBEsol against r²SCAN": {"on_each_member's_sign": {"agree": 2, "disagree": 0}, "on_each_pair's_order": {"agree": 1, "disagree": 0}, "mean_difference": 0.035, "mean_absolute_difference_as_percent_of_the_mean_size": 3.1, "mean_absolute_difference_in_changes_between_members_as_percent_of_their_mean_size": 25.0}, "RPBE against r²SCAN": {"on_each_member's_sign": {"agree": 2, "disagree": 0}, "on_each_pair's_order": {"agree": 1, "disagree": 0}, "mean_difference": 0.005, "mean_absolute_difference_as_percent_of_the_mean_size": 0.4, "mean_absolute_difference_in_changes_between_members_as_percent_of_their_mean_size": 8.3}, "PBEsol+SOC against r²SCAN": {"on_each_member's_sign": {"agree": 2, "disagree": 0}, "on_each_pair's_order": {"agree": 1, "disagree": 0}, "mean_difference": -0.005, "mean_absolute_difference_as_percent_of_the_mean_size": 0.4, "mean_absolute_difference_in_changes_between_members_as_percent_of_their_mean_size": 8.3}}}, {"quantity": "the adsorption energy over half a molecule, in eV", "methods_and_checks": ["Plane-wave DFT in VASP, for perfect, free-standing cuts through the crystal, relaxed in r²SCAN, and scaled to each other method's lattice. The cover has one atom in every 2 repeats of the bare film, or 7.7 per nm². It's perfectly ordered, so it changes the bands but scatters nothing. Its atoms lie 2.7 Å apart, in rows that are 4.7 Å apart and run at 60° to [11-20] and 30° to [1-100]. PBEsol+SOC has spin–orbit coupling. Sizes are nominal. The ballistic conductance counts the open channels at 300 K, and isn't a resistivity. It hasn't been checked against measurements."], "members": [{"member": "0.65 nm, of Os6O", "r²SCAN": -2.46, "PBEsol": -2.56, "RPBE": -2.05}, {"member": "1.08 nm, of Os10O", "r²SCAN": -2.71, "PBEsol": -2.81, "RPBE": -2.28}], "agreement": {"margin": 0.03, "all methods": {"on_each_member's_sign": {"agree": 2, "disagree": 0}, "on_each_pair's_order": {"agree": 1, "disagree": 0}}, "PBEsol against r²SCAN": {"on_each_member's_sign": {"agree": 2, "disagree": 0}, "on_each_pair's_order": {"agree": 1, "disagree": 0}, "mean_difference": -0.1, "mean_absolute_difference_as_percent_of_the_mean_size": 3.9, "mean_absolute_difference_in_changes_between_members_as_percent_of_their_mean_size": 0.0}, "RPBE against r²SCAN": {"on_each_member's_sign": {"agree": 2, "disagree": 0}, "on_each_pair's_order": {"agree": 1, "disagree": 0}, "mean_difference": 0.42, "mean_absolute_difference_as_percent_of_the_mean_size": 16.2, "mean_absolute_difference_in_changes_between_members_as_percent_of_their_mean_size": 8.0}}}]}